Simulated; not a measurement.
{"title": "A radical breaks one of a surface atom's bonds (the etchant: Cl; the surface: Si(100)-(2×1), with one Br on each dimer atom; the site: 1; the bond: to *Si (a back bond); the atom's end groups: Br₃; the atom's bonds to the solid: 1; the atom that the radical attacks: the reacting one; the earlier steps: 2 × Br₂)", "sort": "a radical breaks one of a surface atom's bonds", "series": [{"series": "A radical breaks one of a surface atom's bonds (the surface: Si(100)-(2×1), with one Br on each dimer atom; the site: 1; the bond: to *Si (a back bond); the atom's end groups: Br₃; the atom's bonds to the solid: 1; the atom that the radical attacks: the reacting one; the earlier steps: 2 × Br₂)", "what_changes": "the etchant", "here": "Cl"}, {"series": "A radical breaks one of a surface atom's bonds (the etchant: Cl; the atom's end groups: Br₃; the atom's bonds to the solid: 1; the atom that the radical attacks: the reacting one; the earlier steps: 2 × Br₂; the kind of bond: one to the solid)", "what_changes": "the surface and its site", "here": "Si(100)-(2×1), with one Br on each dimer atom; site 1; (*Si)SiBr₃; bond to *Si (a back bond)"}, {"series": "A radical breaks one of a surface atom's bonds (the etchant: Cl; the surface: Si(100)-(2×1), with one Br on each dimer atom; the site: 1; the atom's end groups at first: Br; the atom that the radical attacks: the reacting one; the kind of bond: one to the solid; the earlier steps' gas: Br₂)", "what_changes": "the number of earlier steps on that atom", "here": "2, (*Si)SiBr₃, bond to *Si (a back bond)"}], "method": "The structures were to be converged with r²SCAN+rVV10 on a slab, in the DFT code, after any search for them with a learned potential.", "no_result": "The step wasn't searched, since the product of the earlier step (*Si)₂SiBr₂ + Br₂(g) → (*Si)SiBr₃ + *SiBr rearranged as it relaxed. ", "run_times": ["search for the lowest product with the learned potential PET-MAD and D3(BJ), 3 runs (82 to 84 atoms): 128 to 307 s each on 16 vCPUs (AMD EPYC, Intel Xeon).", "r²SCAN+rVV10 relaxation, with the learned potential PET-MAD choosing the steps, 7 runs (80 to 84 atoms): 28 to 39 s each on 16 vCPUs (AMD EPYC).", "r²SCAN+rVV10 single point, with a search for lower electronic states, 7 runs (80 to 84 atoms): 43 to 47 s each on 16 vCPUs (AMD EPYC).", "r²SCAN+rVV10 relaxation of a molecule in the DFT code, with the learned potential PET-MAD choosing the steps (2 atoms): 9 s on 8 vCPUs (AMD EPYC).", "r²SCAN+rVV10 single point of a molecule in the DFT code, with a search for lower electronic states (2 atoms): 12 s on 8 vCPUs (AMD EPYC)."]}